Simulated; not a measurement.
{"property": "wetting of a surface by a metal: the energies of its first pseudomorphic layers", "metal": "Rh", "substrate": "bare TiN(100)", "series": ["Whole layers on bare TiN(100), by the metal", "Whole layers of Rh, by the substrate"], "slab": "The slab was cut from the bulk crystal, with 8 atomic layers. The lowest 2 are held at the bulk's places. Its cell has 16 atoms. ", "method": "Plane-wave PAW DFT, with a dipole correction, a 16×16 k-mesh shifted off Γ and 0.15 eV of Gaussian smearing, from which the energies are extrapolated to none. r²SCAN+rVV10 (cutoff 510 eV) chose the structures. PBEsol (510 eV), rev-vdW-DF2 (510 eV) and RPBE (510 eV) relaxed those again wherever they give a value, with no wider search. All are on r²SCAN+rVV10's lattice. In the DFT code each final energy had a search for lower electronic states with collinear spins, which doesn't try every magnetic order. There is no spin–orbit, zero-point or thermal term, and no vibrations were calculated. The free atom is in each method's lowest state, which needn't be the real atom's.", "search": "Each layer has one atom in the face's smallest cell. It was relaxed from several symmetric places on each of the lowest stacks so far. Each method then relaxed the best again from a shifted start with no symmetry, while the other places may be saddles. The face's smallest cell allows nothing with a longer period, such as a slightly denser or looser layer, a dislocation, a ripple, or an alloy or antiferromagnetic order within a layer, any of which could lie lower. The clean face is unreconstructed too, which favours wetting where the real one reconstructs.", "definitions": "A layer's energy is the best stack's with it less the best without it, for each atom, over the unstrained bulk metal. If the first is negative, a whole layer is lower than large islands on this bare surface, so the metal wets it in equilibrium. If it's positive, this pseudomorphic layer alone doesn't wet.", "known_errors": "This method missed our own mark against measurements. In r²SCAN+rVV10 the first layer's sign gave the observed growth in 29 of 35 pairs, and wrongly said 'wets' in 1 and 'does not wet' in 5, while guessing that metals alone are wetted gets 29. Most of the latter misses are cobalt's. Real growth needn't be in equilibrium, and no nitride or carbide was among those pairs. On twelve of their own faces, metals' layers, which should be zero, were within 0.04 eV of it (about 1% of their cohesive energies). The smallest cell can hold a layer that isn't stable. ", "layers'_energies_over_the_bulk_metal_eV": {"layer 1": {"r²SCAN+rVV10": 1.06, "PBEsol": 1.14, "rev-vdW-DF2": 1.02, "RPBE": 0.98}, "layer 2": {"r²SCAN+rVV10": 0.21, "PBEsol": 0.39, "rev-vdW-DF2": 0.34, "RPBE": 0.24}, "layer 3": {"r²SCAN+rVV10": 0.22, "PBEsol": 0.18, "rev-vdW-DF2": 0.17, "RPBE": 0.15}}, "agreement_on_the_sign": {"layer 1": "all 4 methods agree", "layer 2": "all 4 methods agree", "layer 3": "all 4 methods agree"}, "first_layer's_change_of_the_surface_energy_J_per_m2": {"r²SCAN+rVV10": 1.91, "PBEsol": 2.04, "rev-vdW-DF2": 1.83, "RPBE": 1.75}, "first_layer's_binding_against_free_atoms_eV": {"r²SCAN+rVV10": 4.72, "PBEsol": 5.54, "rev-vdW-DF2": 5.09, "RPBE": 4.01}, "free_atom's_unpaired_electrons": {"r²SCAN+rVV10": 3.0, "PBEsol": 3.0, "rev-vdW-DF2": 3.0, "RPBE": 3.0}, "bulk_metal_cohesive_energy_eV": {"r²SCAN+rVV10": 5.79, "PBEsol": 6.67, "rev-vdW-DF2": 6.11, "RPBE": 4.99}, "in_r²SCAN+rVV10": {"surface_cell_ang": [[2.485, -1.657], [1.657, 2.485]], "bulk_metal": "fcc, with a = 3.788 Å", "principal_strains_of_the_layers_percent": {"against its own fcc (100)": [11.5, 11.5], "against bcc (100) at the same volume per atom": [-0.7, -0.7]}, "clean_slab": {"work_function_eV": 2.85}, "with 1 layer": {"neighbours_beneath_from_the_first_layer_up": ["1 N at 1.96 Å, and straight above N at a depth of 1.96 Å"], "top_layer's_other_places_over_this_one_eV": {"1 Ti at 2.12 Å, and straight above Ti at a depth of 2.12 Å": 0.4, "2 Ti at 2.43 Å and 2 N at 2.53 Å": 0.66}, "bader_charges_from_the_first_layer_up_e": [-0.25], "Hirshfeld_moments_from_the_first_layer_up_muB": [0.0], "top_layer's_d_band_centre_within_-10_to_8_eV_of_the_Fermi_level_eV": -1.73, "work_function_eV": 4.24, "atoms_ang": ["Ti 0.000 0.000 2.000", "N 2.071 0.414 2.000", "N 0.000 0.000 4.112", "Ti 2.071 0.414 4.112", "Ti -0.001 0.001 6.237", "N 2.070 0.415 6.226", "N -0.002 0.001 8.341", "Ti 2.070 0.415 8.342", "Ti -0.002 0.002 10.461", "N 2.069 0.416 10.451", "N -0.003 0.002 12.571", "Ti 2.068 0.416 12.550", "Ti -0.003 0.002 14.642", "N 2.068 0.416 14.717", "Ti 2.066 0.417 16.879", "N -0.004 0.003 16.706", "Rh -0.005 0.004 18.662"]}, "with 2 layers": {"neighbours_beneath_from_the_first_layer_up": ["1 N at 2.06 Å, and straight above N at a depth of 2.06 Å", "4 Rh at 2.63 Å, and straight above Ti at a depth of 3.54 Å"], "bader_charges_from_the_first_layer_up_e": [-0.15, -0.02], "Hirshfeld_moments_from_the_first_layer_up_muB": [0.98, 1.53], "top_layer's_d_band_centre_within_-10_to_8_eV_of_the_Fermi_level_eV": -1.9, "work_function_eV": 4.44, "atoms_ang": ["Ti 0.000 0.000 2.000", "N 2.071 0.414 2.000", "N 0.000 0.000 4.112", "Ti 2.071 0.414 4.112", "Ti 0.000 0.000 6.241", "N 2.072 0.414 6.227", "N 0.001 -0.001 8.341", "Ti 2.072 0.413 8.344", "Ti 0.002 -0.001 10.456", "N 2.073 0.413 10.458", "N 0.002 -0.002 12.563", "Ti 2.073 0.412 12.565", "Ti 0.002 -0.002 14.647", "N 2.074 0.412 14.722", "Ti 2.074 0.412 16.826", "N 0.003 -0.002 16.734", "Rh 0.004 -0.003 18.795", "Rh 2.075 0.411 20.368"]}, "with 3 layers": {"neighbours_beneath_from_the_first_layer_up": ["1 N at 2.02 Å, and straight above N at a depth of 2.02 Å", "4 Rh at 2.75 Å, and straight above Ti at a depth of 3.61 Å", "4 Rh at 2.60 Å, and straight above Rh at a depth of 3.27 Å"], "bader_charges_from_the_first_layer_up_e": [-0.21, 0.01, -0.02], "Hirshfeld_moments_from_the_first_layer_up_muB": [0.73, 1.26, 1.54], "top_layer's_d_band_centre_within_-10_to_8_eV_of_the_Fermi_level_eV": -1.83, "work_function_eV": 4.39, "atoms_ang": ["Ti 0.000 0.000 2.000", "N 2.071 0.414 2.000", "N 0.000 0.000 4.112", "Ti 2.071 0.414 4.112", "Ti 0.000 0.000 6.239", "N 2.071 0.414 6.227", "N 0.000 0.000 8.342", "Ti 2.071 0.414 8.342", "Ti 0.000 0.000 10.464", "N 2.072 0.414 10.452", "N 0.000 0.000 12.570", "Ti 2.072 0.414 12.553", "Ti 0.000 0.000 14.651", "N 2.072 0.414 14.722", "Ti 2.072 0.414 16.874", "N 0.000 0.000 16.711", "Rh 0.000 0.000 18.733", "Rh 2.072 0.414 20.487", "Rh 4.143 0.828 22.007"]}}, "run_times": ["r²SCAN+rVV10 relaxation of a clean slab (16 atoms): 395 s on 16 vCPUs (Intel Xeon).", "r²SCAN+rVV10 relaxation of whole layers, with the search for lower states, in the DFT code, 7 runs (17 to 19 atoms): 124 to 2,547 s each on 16 vCPUs (AMD EPYC, Intel Xeon).", "r²SCAN+rVV10 relaxation of whole layers from a shifted start, with no symmetry, in the DFT code, 7 runs (17 to 19 atoms): 116 to 1,046 s each on 16 vCPUs (AMD EPYC, Intel Xeon).", "PBEsol relaxation of a clean slab (16 atoms): 13 s on 16 vCPUs (AMD EPYC).", "PBEsol relaxation of whole layers, with the search for lower states, in the DFT code, 3 runs (17 to 19 atoms): 223 to 396 s each on 16 vCPUs (AMD EPYC, Intel Xeon).", "PBEsol relaxation of whole layers from a shifted start, with no symmetry, in the DFT code, 3 runs (17 to 19 atoms): 74 to 331 s each on 16 vCPUs (Intel Xeon).", "rev-vdW-DF2 relaxation of a clean slab (16 atoms): 37 s on 16 vCPUs (Intel Xeon).", "rev-vdW-DF2 relaxation of whole layers, with the search for lower states, in the DFT code, 3 runs (17 to 19 atoms): 191 to 239 s each on 16 vCPUs (AMD EPYC, Intel Xeon).", "rev-vdW-DF2 relaxation of whole layers from a shifted start, with no symmetry, in the DFT code, 3 runs (17 to 19 atoms): 96 to 242 s each on 16 vCPUs (Intel Xeon).", "RPBE relaxation of a clean slab (16 atoms): 23 s on 16 vCPUs (AMD EPYC).", "RPBE relaxation of whole layers, with the search for lower states, in the DFT code, 3 runs (17 to 19 atoms): 364 to 598 s each on 16 vCPUs (Intel Xeon).", "RPBE relaxation of whole layers from a shifted start, with no symmetry, in the DFT code, 3 runs (17 to 19 atoms): 68 to 144 s each on 16 vCPUs (AMD EPYC).", "r²SCAN+rVV10 single point of a clean slab, with the search for lower states, in the DFT code (16 atoms): 161 s on 16 vCPUs (AMD EPYC).", "r²SCAN+rVV10 states of a free atom in the DFT code (1 atoms): 51 s on 8 vCPUs (AMD EPYC).", "r²SCAN+rVV10 relaxation of a bulk metal in the DFT code (1 atoms): 11 s on 8 vCPUs (AMD EPYC).", "PBEsol single point of a clean slab, with the search for lower states, in the DFT code (16 atoms): 175 s on 16 vCPUs (Intel Xeon).", "PBEsol states of a free atom in the DFT code (1 atoms): 18 s on 8 vCPUs (AMD EPYC).", "PBEsol relaxation of a bulk metal in the DFT code (1 atoms): 8 s on 8 vCPUs (AMD EPYC).", "rev-vdW-DF2 single point of a clean slab, with the search for lower states, in the DFT code (16 atoms): 163 s on 16 vCPUs (Intel Xeon).", "rev-vdW-DF2 states of a free atom in the DFT code (1 atoms): 38 s on 8 vCPUs (AMD EPYC).", "rev-vdW-DF2 relaxation of a bulk metal in the DFT code (1 atoms): 8 s on 8 vCPUs (AMD EPYC).", "RPBE single point of a clean slab, with the search for lower states, in the DFT code (16 atoms): 134 s on 16 vCPUs (AMD EPYC).", "RPBE states of a free atom in the DFT code (1 atoms): 24 s on 8 vCPUs (AMD EPYC).", "RPBE relaxation of a bulk metal in the DFT code (1 atoms): 8 s on 8 vCPUs (AMD EPYC)."]}